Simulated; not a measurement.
{"formula": "BaBeBr4", "space_group": "Pnna", "property": "Bader charges", "method": {"name": "r²SCAN+rVV10, with Bader's analysis of the density", "program": "our DFT code", "known_error": "In our tests on over 100 crystals, our DFT code's and VASP's mean charges of an element differed by 0.01 e in the median, and by about 0.3 e at most, in perchlorates, where our DFT code's match a calculation with all the electrons."}, "notes": ["A Bader charge is not an oxidation state: in a salt it's usually smaller, and in an alloy it also counts how the atoms share the space.", "Our own script averages the atoms' charges, and gives any maximum of the density on a bond between two like atoms of a non-metal or metalloid to those atoms.", "The remaining notes are on the crystal's structure and ground state.", "The gap of a halide in r²SCAN+rVV10 is typically 25 to 35% too narrow, by our tests."], "structure": {"cell": {"a": 7.345, "b": 10.034, "c": 9.858}, "sites": [["Ba", "4d", 0.1753, 0.25, 0.25], ["Be", "4c", 0.25, 0, 0.6786], ["Br", "8e", 0.0144, 0.0414, 0.8121], ["Br", "8e", 0.1757, 0.6729, 0.943]], "relaxed_in": "r²SCAN+rVV10", "starting_structure": "a guess, made by putting other elements into another crystal's structure, and relaxing or resizing it with learned potentials"}, "values": {"mean_charges_e": {"Ba": 1.58, "Be": 1.69, "Br": -0.82}, "mean_basin_volumes_Å3": {"Ba": 27.2, "Be": 2.1, "Br": 38.0}}, "ground_state": {"method": "r²SCAN+rVV10", "program": "our DFT code", "energy_above_hull_meV_per_atom": 0, "magnetic_order": "none"}, "run_times": {"this_property": ["Our DFT code, r²SCAN+rVV10 single point with Bader charges (24 atoms, 54 k-points): 15 s on 16 vCPUs (Intel Xeon)."]}}